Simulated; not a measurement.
{"formula": "K2Be3Se4", "space_group": "P2/c", "property": "Bader charges", "method": {"name": "r²SCAN, with Bader's analysis of the density", "program": "our DFT code", "known_error": "In our tests on over 100 crystals, our DFT code's and VASP's mean charges of an element differed by 0.01 e in the median, and by about 0.3 e at most, in perchlorates, where our DFT code's match a calculation with all the electrons."}, "notes": ["A Bader charge is not an oxidation state: in a salt it's usually smaller, and in an alloy it also counts how the atoms share the space.", "Our own script averages the atoms' charges, and gives any maximum of the density on a bond between two like atoms of a non-metal or metalloid to those atoms.", "The remaining notes are on the crystal's structure and ground state.", "The gap in r²SCAN is typically 20 to 30% too narrow, by our tests."], "structure": {"cell": {"a": 7.208, "b": 5.452, "c": 10.754, "beta": 111.86}, "sites": [["K", "2a", 0, 0, 0], ["K", "2e", 0, 0.4841, 0.25], ["Be", "2f", 0.5, 0.7495, 0.25], ["Be", "4g", 0.5001, 0.2498, 0.0134], ["Se", "4g", 0.3117, 0.0217, 0.8336], ["Se", "4g", 0.312, 0.4796, 0.5726]], "relaxed_in": "r²SCAN", "starting_structure": "a guess, made by putting other elements into another crystal's structure, and relaxing or resizing it with learned potentials"}, "values": {"mean_charges_e": {"K": 0.82, "Be": 1.64, "Se": -1.64}, "mean_basin_volumes_Å3": {"K": 20.9, "Be": 2.4, "Se": 36.8}}, "ground_state": {"method": "r²SCAN", "program": "our DFT code", "energy_above_hull_meV_per_atom": 0, "magnetic_order": "none"}, "run_times": {"this_property": ["Our DFT code, r²SCAN single point with Bader charges (18 atoms, 96 k-points): 12 s on 16 vCPUs (Intel Xeon)."]}}